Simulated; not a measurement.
{"series": "Adsorption of NHx on fluorinated rutile SnO₂(110), with 4.7 terminal F and 4.7 bridging F per nm²", "what_changes": "the number of H", "about": "These values are gathered from the members' own records, and the series may have further members that aren't given here. A pair of members is compared in the methods that have both. The methods disagree on it if two put it in opposite orders, each by more than any stated margin, and it's otherwise too close to tell if one is within that margin. Signs are counted likewise. A percentage is null where the mean size is within the margin. Agreement between methods doesn't show that they're right.", "quantities": [{"quantity": "adsorption energy, in eV", "methods_and_checks": ["Plane-wave PAW DFT, with one adsorbate in a periodic slab's cell. A learned potential proposed the poses, r²SCAN+rVV10 relaxed the best, and the other functionals took its lowest structure, which they relaxed again on metals and left as it was elsewhere, so another form may be lower in them. Each value is for the lowest structure found in which the adsorbate stays whole, counted from the clean slab and the free adsorbate, and is negative for binding. A member that reacted in every start, or in effect in its lowest structure, is missing. Reactions weren't searched for and no barrier was calculated, so a member with no remark on a lower product may be only metastable too. Members can also differ in their cell, as each one's coverage shows, and unlike surfaces in their slab's thickness and in how fully they're ended."], "members": [{"member": "N", "note": "0.8 per nm²; no bond to the surface; the search also met a lower product of a reaction, at -0.48 eV in r²SCAN+rVV10; its class is unchecked against measurements", "r²SCAN+rVV10": -0.11, "rev-vdW-DF2": -0.09, "RPBE-D3": -0.07, "HSE06-D3": -0.08, "ωB97M-V": -0.09}, {"member": "NH2", "note": "0.8 per nm²; N bonded to the surface's Sn at 2.24 Å, hydrogen-bonded; its class is unchecked against measurements", "r²SCAN+rVV10": -0.93, "rev-vdW-DF2": -0.8, "RPBE-D3": -0.57, "HSE06-D3": -0.83, "ωB97M-V": -0.87}, {"member": "NH3", "note": "0.8 per nm²; N bonded to the surface's Sn at 2.26 Å, hydrogen-bonded; its class is unchecked against measurements", "r²SCAN+rVV10": -1.24, "rev-vdW-DF2": -1.08, "RPBE-D3": -0.89, "HSE06-D3": -1.17, "ωB97M-V": -1.21}], "agreement": {"margin": 0.05, "all methods": {"on_each_member's_sign": {"agree": 3, "disagree": 0}, "on_each_pair's_order": {"agree": 3, "disagree": 0}}, "rev-vdW-DF2 against r²SCAN+rVV10": {"on_each_member's_sign": {"agree": 3, "disagree": 0}, "on_each_pair's_order": {"agree": 3, "disagree": 0}, "mean_difference": 0.103, "mean_absolute_difference_as_percent_of_the_mean_size": 13.6, "mean_absolute_difference_in_changes_between_members_as_percent_of_their_mean_size": 12.4}, "RPBE-D3 against r²SCAN+rVV10": {"on_each_member's_sign": {"agree": 3, "disagree": 0}, "on_each_pair's_order": {"agree": 3, "disagree": 0}, "mean_difference": 0.25, "mean_absolute_difference_as_percent_of_the_mean_size": 32.9, "mean_absolute_difference_in_changes_between_members_as_percent_of_their_mean_size": 28.3}, "HSE06-D3 against r²SCAN+rVV10": {"on_each_member's_sign": {"agree": 3, "disagree": 0}, "on_each_pair's_order": {"agree": 3, "disagree": 0}, "mean_difference": 0.0667, "mean_absolute_difference_as_percent_of_the_mean_size": 8.8, "mean_absolute_difference_in_changes_between_members_as_percent_of_their_mean_size": 6.2}, "ωB97M-V against r²SCAN+rVV10": {"on_each_member's_sign": {"agree": 3, "disagree": 0}, "on_each_pair's_order": {"agree": 3, "disagree": 0}, "mean_difference": 0.0367, "mean_absolute_difference_as_percent_of_the_mean_size": 4.8, "mean_absolute_difference_in_changes_between_members_as_percent_of_their_mean_size": 3.5}}}]}